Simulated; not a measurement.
{"formula": "ScZr3Ru4", "space_group": "R-3m", "property": "orbital make-up of the electronic states", "method": {"name": "r²SCAN, with Löwdin's projections of the states", "program": "our DFT code", "known_error": "In our tests on 61 crystals, our DFT code and VASP agreed within 0.05 eV on a centre and 1 point on a share nine times in ten, but another choice of orbitals often changes a share by 10 to 60% of itself, and typically moves a centre by 0.1 eV, or by 0.3 for an early metal's d and 0.7 for a metal's p."}, "notes": ["Our DFT code projects the states on free atoms' orbitals, made orthogonal by Löwdin's method, and our own script averages over energy, so counts and shares are approximate.", "A shell's centre is the mean energy of the middle 80% of its filled states, over all its element's atoms, and its marks are the means around their 10% and 90% points. Its count includes its share of the bonds, so a formally empty shell has one too.", "Energies are from the Fermi level, and states are counted down to −12 eV, or −17 for Sc 3d and Zr 4d. A shell may have gaps between its marks, so its centre is a mean and needn't be a level. Weight in a distant band can pull a mark far out, and the centre too.", "Densities of states are of both spins, and are converged to about 5%, except beside narrow peaks and in dips. Those at the Fermi level are averaged over about 0.1 eV, so beside a steep edge they take in its tail.", "The rest of the states lies in shells that aren't named, such as most elements' outer s, or in no orbital, as between the atoms. Most metals' empty p shells aren't projected on, so their neighbours' counts and shares take in part of that weight.", "The d shell of Sc is wide enough to take in part of the neighbours' states, so its weight in the filled states and at the Fermi level can be too high."], "values": {"filled_shells": {"Sc 3d": {"electrons_per_atom": 1.8, "centre_eV": -2.18, "lower_mark_eV": -3.8, "upper_mark_eV": -0.7}, "Zr 4d": {"electrons_per_atom": 2.9, "centre_eV": -2.62, "lower_mark_eV": -4.1, "upper_mark_eV": -0.9}, "Ru 4d": {"electrons_per_atom": 7.4, "centre_eV": -2.35, "lower_mark_eV": -3.8, "upper_mark_eV": -1.1}}, "states_at_the_fermi_level_per_eV_per_atom": 0.26, "mean_states_per_eV_per_atom_in_ranges_from_the_fermi_level": {"−1.5 to 0 eV": 0.87, "−0.3 to 0 eV": 0.31, "0 to 0.3 eV": 0.24, "0 to 1.5 eV": 0.54}, "shares_at_the_fermi_level_percent": {"Ru 4d": 33, "Zr 4d": 31, "Sc 3d": 7, "the rest": 29}, "states_at_the_fermi_level_per_eV_per_atom_of_its_element": {"Sc 3d": 0.15, "Zr 4d": 0.21, "Ru 4d": 0.17}}, "structure": {"cell": {"a": 4.591, "c": 22.471}, "sites": [["Sc", "3a", 0, 0, 0], ["Zr", "3b", 0, 0, 0.5], ["Zr", "6c", 0, 0, 0.2518], ["Ru", "6c", 0, 0, 0.1258], ["Ru", "6c", 0, 0, 0.3759]], "relaxed_in": "r²SCAN", "starting_structure": "a guess, made by putting other elements into another crystal's structure, and relaxing or resizing it with learned potentials"}, "ground_state": {"method": "r²SCAN", "program": "our DFT code", "energy_above_hull_meV_per_atom": 0, "magnetic_order": "none"}, "notes_on_the_results": {"notes": ["Within 1.5 eV of the Fermi level the density of states, per eV and atom and averaged over about 0.1 eV, is highest (2.02) at the lower end of that range. Within 1.5 eV of the Fermi level it is lowest (0.15) at +0.55 eV."]}, "run_times": {"this_property": ["Our DFT code, r²SCAN single point with density of states (8 atoms, 9×9×9 k-mesh, 17×17×17 k-mesh for the density of states): 26 s on 16 vCPUs (AMD EPYC)."]}}